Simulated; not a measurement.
{"series": "Ideal strengths of zinc-blende BAs", "what_changes": "the load", "about": "These values are gathered from the members' own records, and the series may have further members that aren't given here. A pair of members is compared in the methods that have both. The methods disagree on it if two put it in opposite orders, each by more than any stated margin, and it's otherwise too close to tell if one is within that margin. Signs are counted likewise. A percentage is null where the mean size is within the margin. Agreement between methods doesn't show that they're right.", "quantities": [{"quantity": "the peak stress, in GPa", "methods_and_checks": [{"for": ["tension along [1 0 0]", "tension along [1 1 0]", "tension along [1 1 1]", "tension along [2 1 0]", "tension along [2 1 1]", "tension along [2 2 1]"], "about": "The ideal strength is the first peak of the true stress against the engineering strain, along a path that keeps the cell's periodicity and the symmetry that the load leaves. It is an upper bound for a crystal with no defects, and real ones usually fail far below it. Each functional followed its own path in VASP 6.6.1 (a patched build), but any value of HSE06's is an estimate from a single point. On the cases calculated so far, the main method missed its check against published measurements, most of them taken from abstracts or at second hand: the limit in tension should be at least the strength of the best whiskers, nanowires and sheets, and was 2.4 times that at the median of 31 axes. But it was over 10% below in 5, mostly fcc metals along [1 1 0], whose measurements are themselves doubtful. Over all, the order was right in 84% of the pairs whose measurements differ by over 30%."}, {"for": ["compression along [1 0 0]", "compression along [1 1 0]", "compression along [1 1 1]", "uniaxial strain normal to (1 0 0)", "uniaxial strain normal to (1 1 0)", "uniaxial strain normal to (1 1 1)", "biaxial tension in (1 0 0)", "biaxial tension in (1 1 0)", "biaxial tension in (1 1 1)", "hydrostatic tension"], "about": "The ideal strength is the first peak of the true stress against the engineering strain, along a path that keeps the cell's periodicity and the symmetry that the load leaves. It is an upper bound for a crystal with no defects, and real ones usually fail far below it. Each functional followed its own path in VASP 6.6.1 (a patched build), but any value of HSE06's is an estimate from a single point. Values of this sort haven't been checked against measurements."}, {"for": ["shear on (0 0 1) along [1 0 0]", "shear on (0 0 1) along [1 1 0]", "shear on (1 1 0) along [0 0 1]", "shear on (1 1 0) along [1 -1 0]", "shear on (1 1 1) along [-1 -1 2]", "shear on (1 1 1) along [1 -1 0]", "shear on (1 1 1) along [1 1 -2]"], "about": "The ideal strength is the first peak of the true stress against the engineering strain, along a path that keeps the cell's periodicity and the symmetry that the load leaves. It is an upper bound for a crystal with no defects, and real ones usually fail far below it. Each functional followed its own path in VASP 6.6.1 (a patched build), but any value of HSE06's is an estimate from a single point. On the cases calculated so far, the main method missed its check against published measurements, most of them taken from abstracts or at second hand: a crystal's lowest limit in shear differed from the stress at an indenter's first pop-in by 38% (1.9 GPa) at the median of 22 crystals, and was the higher in 12, and the order was right in 83% of the pairs whose measurements differ by over 30%."}], "members": [{"member": "tension along [1 0 0]", "r2SCAN": 52.5, "PBEsol": 50.8, "RPBE": 45.5, "HSE06": 56.2}, {"member": "tension along [1 1 0]", "r2SCAN": 33.5, "PBEsol": 32.4, "RPBE": 29.7, "HSE06": 38.1}, {"member": "tension along [1 1 1]", "r2SCAN": 28.2, "PBEsol": 29.3, "RPBE": 24.8, "HSE06": 30.8}, {"member": "tension along [2 1 0]", "r2SCAN": 35.7, "PBEsol": 34.7, "RPBE": 31.7, "HSE06": 39.7}, {"member": "tension along [2 1 1]", "r2SCAN": 29.8, "PBEsol": 30.7, "RPBE": 26.1, "HSE06": 32.6}, {"member": "tension along [2 2 1]", "r2SCAN": 29.0, "PBEsol": 30.1, "RPBE": 25.6, "HSE06": 31.4}, {"member": "compression along [1 0 0]", "r2SCAN": 35.0, "PBEsol": 29.2, "RPBE": 30.1, "HSE06": 34.4}, {"member": "compression along [1 1 0]", "note": "HSE06's estimate is rough, since on its coarser k-mesh the same estimate of r²SCAN's own stress is 5% off.", "r2SCAN": 81.0, "PBEsol": 68.9, "RPBE": 71.6, "HSE06": 83.8}, {"member": "compression along [1 1 1]", "r2SCAN": 93.4, "PBEsol": 81.4, "RPBE": 79.0, "HSE06": 98.5}, {"member": "shear on (0 0 1) along [1 0 0]", "note": "HSE06's estimate is rough, since on its coarser k-mesh the same estimate of r²SCAN's own stress is 9% off.", "r2SCAN": 38.0, "PBEsol": 33.6, "RPBE": 33.3, "HSE06": 40.2}, {"member": "shear on (0 0 1) along [1 1 0]", "r2SCAN": 29.2, "PBEsol": 30.0, "RPBE": 25.8, "HSE06": 31.8}, {"member": "shear on (1 1 0) along [0 0 1]", "r2SCAN": 30.0, "PBEsol": 31.1, "RPBE": 26.3, "HSE06": 32.6}, {"member": "shear on (1 1 0) along [1 -1 0]", "note": "HSE06's estimate is rough, since on its coarser k-mesh the same estimate of r²SCAN's own stress is 5% off. The peak is far out, so a distortion that the path forbids may well set in much earlier.", "r2SCAN": 25.6, "PBEsol": 21.9, "RPBE": 22.1, "HSE06": 25.8}, {"member": "shear on (1 1 1) along [-1 -1 2]", "note": "HSE06's estimate is rough, since on its coarser k-mesh the same estimate of r²SCAN's own stress is 6% off.", "r2SCAN": 30.1, "PBEsol": 27.7, "RPBE": 26.2, "HSE06": 33.4}, {"member": "shear on (1 1 1) along [1 -1 0]", "r2SCAN": 22.7, "PBEsol": 20.1, "RPBE": 20.0, "HSE06": 24.2}, {"member": "shear on (1 1 1) along [1 1 -2]", "note": "HSE06's estimate is rough, since on its coarser k-mesh the same estimate of r²SCAN's own stress is 6% off. The peak is far out, so a distortion that the path forbids may well set in much earlier.", "r2SCAN": 21.1, "PBEsol": 18.5, "RPBE": 18.3, "HSE06": 21.6}, {"member": "uniaxial strain normal to (1 0 0)", "r2SCAN": 51.6, "PBEsol": 49.6, "RPBE": 44.8, "HSE06": 55.4}, {"member": "uniaxial strain normal to (1 1 0)", "r2SCAN": 33.7, "PBEsol": 34.0, "RPBE": 29.7, "HSE06": 36.7}, {"member": "uniaxial strain normal to (1 1 1)", "r2SCAN": 27.8, "PBEsol": 28.8, "RPBE": 24.6, "HSE06": 30.5}, {"member": "biaxial tension in (1 0 0)", "r2SCAN": 30.1, "PBEsol": 28.5, "RPBE": 26.6, "HSE06": 31.4}, {"member": "biaxial tension in (1 1 0)", "r2SCAN": 27.2, "PBEsol": 27.5, "RPBE": 23.7, "HSE06": 29.1}, {"member": "biaxial tension in (1 1 1)", "r2SCAN": 27.8, "PBEsol": 28.0, "RPBE": 24.2, "HSE06": 29.8}, {"member": "hydrostatic tension", "r2SCAN": 23.8, "PBEsol": 23.9, "RPBE": 20.5, "HSE06": 25.2}], "agreement": {"margin": 0.2, "all methods": {"on_each_member's_sign": {"agree": 23, "disagree": 0}, "on_each_pair's_order": {"agree": 223, "disagree": 24, "too_close_to_tell": 6}}, "PBEsol against r2SCAN": {"on_each_member's_sign": {"agree": 23, "disagree": 0}, "on_each_pair's_order": {"agree": 224, "disagree": 20, "too_close_to_tell": 9}, "mean_difference": -2.0, "mean_absolute_difference_as_percent_of_the_mean_size": 7.2, "mean_absolute_difference_in_changes_between_members_as_percent_of_their_mean_size": 23.0}, "RPBE against r2SCAN": {"on_each_member's_sign": {"agree": 23, "disagree": 0}, "on_each_pair's_order": {"agree": 244, "disagree": 0, "too_close_to_tell": 9}, "mean_difference": -4.63, "mean_absolute_difference_as_percent_of_the_mean_size": 12.7, "mean_absolute_difference_in_changes_between_members_as_percent_of_their_mean_size": 13.8}, "HSE06 against r2SCAN": {"on_each_member's_sign": {"agree": 23, "disagree": 0}, "on_each_pair's_order": {"agree": 241, "disagree": 4, "too_close_to_tell": 8}, "mean_difference": 2.45, "mean_absolute_difference_as_percent_of_the_mean_size": 6.9, "mean_absolute_difference_in_changes_between_members_as_percent_of_their_mean_size": 9.6}}}, {"quantity": "the strain at the peak, in per cent", "methods_and_checks": [{"for": ["tension along [1 0 0]", "tension along [1 1 0]", "tension along [1 1 1]", "tension along [2 1 0]", "tension along [2 1 1]", "tension along [2 2 1]"], "about": "The ideal strength is the first peak of the true stress against the engineering strain, along a path that keeps the cell's periodicity and the symmetry that the load leaves. It is an upper bound for a crystal with no defects, and real ones usually fail far below it. Each functional followed its own path in VASP 6.6.1 (a patched build), but any value of HSE06's is an estimate from a single point. On the cases calculated so far, the main method missed its check against published measurements, most of them taken from abstracts or at second hand: the limit in tension should be at least the strength of the best whiskers, nanowires and sheets, and was 2.4 times that at the median of 31 axes. But it was over 10% below in 5, mostly fcc metals along [1 1 0], whose measurements are themselves doubtful. Over all, the order was right in 84% of the pairs whose measurements differ by over 30%."}, {"for": ["compression along [1 0 0]", "compression along [1 1 0]", "compression along [1 1 1]", "uniaxial strain normal to (1 0 0)", "uniaxial strain normal to (1 1 0)", "uniaxial strain normal to (1 1 1)", "biaxial tension in (1 0 0)", "biaxial tension in (1 1 0)", "biaxial tension in (1 1 1)", "hydrostatic tension"], "about": "The ideal strength is the first peak of the true stress against the engineering strain, along a path that keeps the cell's periodicity and the symmetry that the load leaves. It is an upper bound for a crystal with no defects, and real ones usually fail far below it. Each functional followed its own path in VASP 6.6.1 (a patched build), but any value of HSE06's is an estimate from a single point. Values of this sort haven't been checked against measurements."}, {"for": ["shear on (0 0 1) along [1 0 0]", "shear on (0 0 1) along [1 1 0]", "shear on (1 1 0) along [0 0 1]", "shear on (1 1 0) along [1 -1 0]", "shear on (1 1 1) along [-1 -1 2]", "shear on (1 1 1) along [1 -1 0]", "shear on (1 1 1) along [1 1 -2]"], "about": "The ideal strength is the first peak of the true stress against the engineering strain, along a path that keeps the cell's periodicity and the symmetry that the load leaves. It is an upper bound for a crystal with no defects, and real ones usually fail far below it. Each functional followed its own path in VASP 6.6.1 (a patched build), but any value of HSE06's is an estimate from a single point. On the cases calculated so far, the main method missed its check against published measurements, most of them taken from abstracts or at second hand: a crystal's lowest limit in shear differed from the stress at an indenter's first pop-in by 38% (1.9 GPa) at the median of 22 crystals, and was the higher in 12, and the order was right in 83% of the pairs whose measurements differ by over 30%."}], "members": [{"member": "tension along [1 0 0]", "r2SCAN": 32.5, "PBEsol": 32.5, "RPBE": 30.0}, {"member": "tension along [1 1 0]", "r2SCAN": 25.0, "PBEsol": 22.5, "RPBE": 22.5}, {"member": "tension along [1 1 1]", "r2SCAN": 15.0, "PBEsol": 15.0, "RPBE": 14.3}, {"member": "tension along [2 1 0]", "r2SCAN": 22.5, "PBEsol": 22.5, "RPBE": 22.5}, {"member": "tension along [2 1 1]", "r2SCAN": 16.2, "PBEsol": 17.5, "RPBE": 15.0}, {"member": "tension along [2 2 1]", "r2SCAN": 15.0, "PBEsol": 17.5, "RPBE": 15.0}, {"member": "compression along [1 0 0]", "r2SCAN": 24.0, "PBEsol": 24.0, "RPBE": 24.0}, {"member": "compression along [1 1 0]", "note": "HSE06's estimate is rough, since on its coarser k-mesh the same estimate of r²SCAN's own stress is 5% off.", "r2SCAN": 18.0, "PBEsol": 18.0, "RPBE": 18.0}, {"member": "compression along [1 1 1]", "r2SCAN": 23.1, "PBEsol": 22.0, "RPBE": 22.0}, {"member": "shear on (0 0 1) along [1 0 0]", "note": "HSE06's estimate is rough, since on its coarser k-mesh the same estimate of r²SCAN's own stress is 9% off.", "r2SCAN": 37.2, "PBEsol": 35.0, "RPBE": 35.0}, {"member": "shear on (0 0 1) along [1 1 0]", "r2SCAN": 26.2, "PBEsol": 28.0, "RPBE": 24.5}, {"member": "shear on (1 1 0) along [0 0 1]", "r2SCAN": 24.5, "PBEsol": 24.5, "RPBE": 23.2}, {"member": "shear on (1 1 0) along [1 -1 0]", "note": "HSE06's estimate is rough, since on its coarser k-mesh the same estimate of r²SCAN's own stress is 5% off. The peak is far out, so a distortion that the path forbids may well set in much earlier.", "r2SCAN": 42.0, "PBEsol": 38.5, "RPBE": 38.5}, {"member": "shear on (1 1 1) along [-1 -1 2]", "note": "HSE06's estimate is rough, since on its coarser k-mesh the same estimate of r²SCAN's own stress is 6% off.", "r2SCAN": 25.8, "PBEsol": 24.5, "RPBE": 24.5}, {"member": "shear on (1 1 1) along [1 -1 0]", "r2SCAN": 31.5, "PBEsol": 31.5, "RPBE": 28.0}, {"member": "shear on (1 1 1) along [1 1 -2]", "note": "HSE06's estimate is rough, since on its coarser k-mesh the same estimate of r²SCAN's own stress is 6% off. The peak is far out, so a distortion that the path forbids may well set in much earlier.", "r2SCAN": 42.0, "PBEsol": 49.0, "RPBE": 42.0}, {"member": "uniaxial strain normal to (1 0 0)", "r2SCAN": 33.0, "PBEsol": 33.0, "RPBE": 33.0}, {"member": "uniaxial strain normal to (1 1 0)", "r2SCAN": 24.0, "PBEsol": 24.0, "RPBE": 24.0}, {"member": "uniaxial strain normal to (1 1 1)", "r2SCAN": 15.0, "PBEsol": 15.0, "RPBE": 14.2}, {"member": "biaxial tension in (1 0 0)", "r2SCAN": 24.0, "PBEsol": 22.0, "RPBE": 24.0}, {"member": "biaxial tension in (1 1 0)", "r2SCAN": 16.0, "PBEsol": 16.0, "RPBE": 16.0}, {"member": "biaxial tension in (1 1 1)", "r2SCAN": 18.0, "PBEsol": 20.0, "RPBE": 18.0}, {"member": "hydrostatic tension", "r2SCAN": 16.0, "PBEsol": 16.0, "RPBE": 16.0}], "agreement": {"margin": 2.0, "all methods": {"on_each_member's_sign": {"agree": 23, "disagree": 0}, "on_each_pair's_order": {"agree": 189, "disagree": 0, "too_close_to_tell": 64}}, "PBEsol against r2SCAN": {"on_each_member's_sign": {"agree": 23, "disagree": 0}, "on_each_pair's_order": {"agree": 193, "disagree": 0, "too_close_to_tell": 60}, "mean_difference": 0.087, "mean_absolute_difference_as_percent_of_the_mean_size": 4.8, "mean_absolute_difference_in_changes_between_members_as_percent_of_their_mean_size": 21.7}, "RPBE against r2SCAN": {"on_each_member's_sign": {"agree": 23, "disagree": 0}, "on_each_pair's_order": {"agree": 192, "disagree": 0, "too_close_to_tell": 61}, "mean_difference": -0.97, "mean_absolute_difference_as_percent_of_the_mean_size": 3.9, "mean_absolute_difference_in_changes_between_members_as_percent_of_their_mean_size": 13.4}}}]}